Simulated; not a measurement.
{"step": "SiH2F* → SiHF* + H*", "face": "Mo₃Si(110)", "method": "r²SCAN+rVV10 single points in two plane-wave PAW programs, our DFT code and VASP 6.6.1 (at 600 eV, mostly on its GW or hard potentials, with real-space projectors and from a rough start in RPBE), on a saddle and the minima on its two sides, as rev-vdW-DF2 made them from a learned potential's path. They share the slab of 72 atoms, the k-mesh and the smearing. Both values are without spin, so that they can be compared. rev-vdW-DF2 found no moment at the saddle, though r²SCAN may have a lower, magnetic state. The minima needn't be the lowest states of the reactants and products, and a star marks what is adsorbed. This tests the programs, and says nothing of the functional's own error.", "bonded": {"before": "Si to 2 Mo and 2 Si; H to 1 Mo (×2)", "top": "Si to 2 Mo and 2 Si; H to 1 Mo (×2)", "after": "Si to 2 Mo and 2 Si; H to 1 Mo and 1 Si; H to 1 Mo"}, "top_above_the_minimum_before_it_eV": {"our DFT code": 0.122, "VASP": 0.123, "difference": "0.001 eV, 0.8% of their mean size"}, "top_above_the_minimum_after_it_eV": {"our DFT code": 0.037, "VASP": 0.038, "difference": "0.001 eV, of values near zero"}, "run_times": ["r²SCAN+rVV10 single point on a slab in our DFT code, with a search for lower electronic states, 3 runs (76 atoms): 164 to 181 s each on 16 vCPUs (AMD EPYC)."]}